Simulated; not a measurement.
{"material": "Pm-3m ThTe(110) on I-42d MgGeAs₂(100)", "family": "metals on semiconductors and insulators", "design": {"substrate": "MgGeAs2", "film": "ThTe", "fit": 1}, "method": "One abrupt interface between two stoichiometric slabs in vacuum, at 0 K, with the film strained to the substrate. Indices are on the axes of each space group's standard setting. Each crystal was relaxed beforehand in r²SCAN+rVV10 in VASP. The learned potential PET-MAD ranked its faces and endings, and with D3 chose the arrangement, and but for magnetic metals and some other magnets set the film's thinning and inner displacements and each slab's far face, which DFT holds as they are. r²SCAN+rVV10 in our DFT code (PAW, 480 eV, dipole correction) relaxed up to 6 Å on each side of the interface, and the same atoms of each slab alone, for up to three pairs of endings. The values are those of the pair with the highest work of separation less the cost of its two cuts, which is the potential's less what the bare slabs gain in DFT. Band edges are those of the unstrained bulk crystals in HSE06, plus any spin–orbit shift from r²SCAN in VASP, lined up by the atoms' potentials in each slab's middle, and followed to the interface along any field there.", "check_against_measurements": {"summary": "The barriers were compared with published measurements on 249 pairs, whatever face was measured and with a pair's two barriers related by its measured gap, and were 0.45 eV off for electrons and 0.53 for holes (root mean square), with the largest misses on wide gaps. Their differences between two substrates under one metal beat predicting none, though for electrons only narrowly without the gaps of over 5 eV, but those between two metals on one substrate didn't: they were 0.44 eV off against 0.38, though 70% of those measured at 0.2 eV or more had the right sign. The works were compared with those of 62 pairs, mostly from liquid drops on ceramics or glass and then raised by 28% (the median by which the solid metals' calculated surface energies exceed their liquids' measured surface tensions), and were 0.76 J/m² too high on average, most of all on nitrides, SiC and diamond, and their differences were worse than predicting none (1.04 against 0.54 J/m²). The dipole is unchecked. Where two metals' barriers were calculated to differ by 0.65 eV or more, the measured difference was typically a third of that, so a ranking of metals is the calculation's, and may not hold in real contacts. The 25 electron barriers that were calculated at 0.6 eV or less, with 1.5 eV or more for holes, were 0.5 eV too low on average. About a fifth of the library was added after this comparison: most of its magnets, ordered alloys and semimetals, every crystal of over 24 atoms, and those with Pr, Nd or a noble gas. Eleven electron barriers with those metals, seven of them Cr's, were then 0.77 eV off, or 0.43 without Cr on BN, which was 2.2 eV too low. Three more were stopped unfinished.", "properties": {"electron barrier": {"bar": "missed, with an error in a change of substrate of 0.63 eV, against a bar of 0.40 and 1.31 for predicting no change", "least_change_taken_as_resolved": "0.65 eV"}, "hole barrier": {"bar": "missed, with an error in a change of substrate of 0.80 eV, against a bar of 0.40 and 1.71 for predicting no change", "least_change_taken_as_resolved": "0.8 eV"}}, "failed": {"a barrier's change between two metals on one substrate": "an error of 0.44 eV, against a bar of 0.40 and 0.38 for predicting no change", "work of separation": "an error in a change of 1.04 J/m², against a bar of 0.45 and 0.54 for predicting no change"}}, "warnings": ["Nothing tests how far the two crystals would react in time, or whether this interface could be grown. Other faces, endings or oxygen contents can give very different values."], "caution": "Some of these results are doubtful; see the notes after them.", "substrate": {"formula": "MgGeAs2", "space_group": "I-42d", "lattice_lengths_A": [5.944, 5.944, 11.071], "face": "(100)", "cells_in_the_ending": 1, "outer_planes_before_relaxing": "MgGe, As₄ at 1.5 Å, Mg₂Ge₂ at 3.0 Å (the cut goes through a plane of Mg₂Ge₂, and leaves it partly filled, with MgGe)", "on_the_relaxed_bare_face": "each element's outermost atom lies at a depth of 0.0 Å for Ge, 1.2 Å for Mg and 1.4 Å for As", "hse06_gap_eV": 1.51, "r2scan_rvv10_gap_without_spin_orbit_coupling_eV": 1.25, "spin_orbit_coupling_included": true, "bare_ionisation_energy_eV": 4.68, "bare_electron_affinity_eV": 3.17}, "film": {"formula": "ThTe", "space_group": "Pm-3m", "lattice_lengths_A": [3.852, 3.852, 3.852], "face": "(110)", "cells_in_the_ending": 1, "outer_planes_before_relaxing": "ThTe, ThTe at 2.7 Å", "on_the_relaxed_bare_face": "each element's outermost atom lies at a depth of 0.0 Å for Te and 0.3 Å for Th", "note": "The lattice lengths are the unstrained crystal's, and the bare levels the strained film's.", "bare_work_function_eV": 2.63}, "fit": "6 cells of ThTe(110) on 2 of MgGeAs₂(100), with [1-10] along [001], in 131.6 Å² and 188 atoms; the film is strained by +2.9% and +1.6% in the plane and −2.0% along its normal", "values": {"electron_barrier_eV": 0.9, "hole_barrier_eV": 0.62, "work_of_separation_J_per_m2": 1.66, "shortest_distance_across_A": 2.77, "interface_dipole_eV": -1.43}, "standard_errors": {}, "definitions": {"electron_barrier_eV": "The substrate's conduction edge less the Fermi level.", "hole_barrier_eV": "The Fermi level less the substrate's valence edge.", "work_of_separation_J_per_m2": "The energy to part the interface into two relaxed slabs, with the film still strained.", "shortest_distance_across_A": "The shortest distance between an atom of the substrate and one of the film.", "interface_dipole_eV": "How far joining raises the film's levels against the substrate's, from where a common vacuum level puts them."}, "search": ["the learned potential PET-MAD, with D3's dispersion, relaxed 32 placings of 2 pairs of endings, and has a work of separation of 1.55 J/m² for this one", "MgGeAs₂ ends, before relaxing and in one cell of its face, in MgGe, As₄ at 1.5 Å, Mg₂Ge₂ at 3.0 Å (the cut goes through a plane of Mg₂Ge₂, and leaves it partly filled, with MgGe)", "ThTe ends, before relaxing and in one cell of its face, in ThTe, ThTe at 2.7 Å"], "other_endings": ["in the same DFT with MgGeAs₂ ending in As₂, Mg₂Ge₂ at 1.5 Å, As₄ at 3.0 Å (the cut goes through a plane of As₄, and leaves it partly filled, with As₂), which ranks 0.31 J/m² behind: electron barrier 0.72 eV, hole barrier 0.79 eV, dipole −1.83 eV and work of separation 1.28 J/m², with a bare ionisation energy of 5.25 eV for MgGeAs₂ and Th–As nearest across (its joined cell's furthest atom, of As, moved 1.54 Å; less sure, for a rearranged joined cell and the start of a reaction or of mixing)"], "bonding": "shortest distance across 2.77 Å (Te–Ge, the film's atom first); contacts within 1.17 times their covalent radii and 0.7 Å of both atoms' shortest: Te–Ge 0.8 per nm² at 2.77 Å, Th–As 9.1 per nm² at 2.83–3.19 Å, Th–Ge 3.0 per nm² at 2.88–3.23 Å, Te–Mg 1.5 per nm² at 2.91–2.95 Å", "structure": {"cell_A": [[0.0, 11.071, 0.0], [-11.888, 0.0, 0.0], [0.0, 0.0, 50.4]], "symbols": "Mg Ge As As As As Mg Mg Ge Ge As As As As Mg Mg Ge Ge As As As As Mg Mg Ge Ge As As As As Mg Mg Ge Ge As As As As Mg Mg Ge Ge As As As As Mg Mg Ge Ge As As As As Mg Mg Ge Ge As As As As Mg Ge Mg Ge As As As As Mg Mg Ge Ge As As As As Mg Mg Ge Ge As As As As Mg Mg Ge Ge As As As As Mg Mg Ge Ge As As As As Mg Mg Ge Ge As As As As Mg Mg Ge Ge As As As As Mg Mg Ge Ge As As As As Mg Ge Th Te Th Te Th Te Th Te Th Te Th Te Th Te Th Te Th Te Th Te Th Te Th Te Th Te Th Te Th Te Th Te Th Te Th Te Th Te Th Te Th Te Th Te Th Te Th Te Th Te Th Te Th Te Th Te Th Te Th Te", "substrate_atoms": 128, "positions_from_the_learned_potential_A": [[-11.58, 10.85, 8.93], [-0.75, 6.56, 7.14], [-0.78, 4.82, 8.74], [-3.95, 1.57, 8.67], [-4.97, 6.61, 8.91], [-1.72, 9.34, 8.92], [-2.9, 5.48, 10.23], [-11.7, 2.73, 10.21], [-2.96, 0.03, 10.25], [-0.11, 8.23, 10.43], [-4.49, 9.69, 11.63], [-1.42, 6.86, 11.89], [-1.58, 1.4, 11.76], [-4.44, 4.16, 11.94], [0.0, 0.0, 13.3], [-2.97, 8.3, 13.3], [0.0, 5.54, 13.3], [-2.97, 2.77, 13.3], [-1.49, 4.15, 14.64], [-4.31, 1.38, 14.78], [-4.61, 6.92, 14.78], [-1.49, 9.69, 14.93], [-2.97, 5.54, 16.27], [0.0, 2.77, 16.27], [-2.97, 0.0, 16.27], [0.0, 8.3, 16.27], [-4.46, 9.69, 17.61], [-1.34, 6.92, 17.75], [-1.63, 1.38, 17.75], [-4.46, 4.15, 17.9], [-0.0, 0.0, 19.24], [-2.97, 8.3, 19.24], [0.0, 5.54, 19.24], [-2.97, 2.77, 19.24], [-1.49, 4.15, 20.58], [-4.31, 1.38, 20.73], [-4.61, 6.92, 20.73], [-1.49, 9.69, 20.87], [-2.97, 5.54, 22.21], [0.0, 2.77, 22.21], [-2.97, 0.0, 22.21], [0.0, 8.3, 22.21], [-4.46, 9.69, 23.55], [-1.34, 6.92, 23.7], [-1.63, 1.38, 23.7], [-4.46, 4.15, 23.85], [-0.0, 0.0, 25.18], [-2.97, 8.3, 25.18], [0.0, 5.54, 25.18], [-2.97, 2.77, 25.18], [-1.41, 4.03, 26.51], [-4.36, 1.51, 26.78], [-4.72, 7.03, 26.68], [-1.45, 9.64, 26.76], [-2.99, 5.47, 27.87], [-0.09, 2.72, 28.44], [-2.98, 11.01, 28.04], [-11.83, 8.35, 28.13], [-4.73, 9.86, 29.39], [-1.42, 6.97, 29.45], [-1.58, 0.94, 29.79], [-4.14, 4.84, 30.11], [-4.07, 7.43, 29.82], [-3.87, 1.38, 30.53], [-5.64, 10.85, 8.93], [-6.69, 6.56, 7.14], [-6.73, 4.82, 8.74], [-9.89, 1.57, 8.67], [-10.92, 6.61, 8.91], [-7.67, 9.34, 8.92], [-8.84, 5.48, 10.23], [-5.76, 2.73, 10.21], [-8.91, 0.03, 10.25], [-6.05, 8.23, 10.43], [-10.44, 9.69, 11.63], [-7.37, 6.86, 11.89], [-7.53, 1.4, 11.76], [-10.38, 4.16, 11.94], [-5.94, 0.0, 13.3], [-8.92, 8.3, 13.3], [-5.94, 5.54, 13.3], [-8.92, 2.77, 13.3], [-7.43, 4.15, 14.64], [-10.26, 1.38, 14.78], [-10.55, 6.92, 14.78], [-7.43, 9.69, 14.93], [-8.92, 5.54, 16.27], [-5.94, 2.77, 16.27], [-8.92, 0.0, 16.27], [-5.94, 8.3, 16.27], [-10.4, 9.69, 17.61], [-7.28, 6.92, 17.75], [-7.58, 1.38, 17.75], [-10.4, 4.15, 17.9], [-5.94, 0.0, 19.24], [-8.92, 8.3, 19.24], [-5.94, 5.54, 19.24], [-8.92, 2.77, 19.24], [-7.43, 4.15, 20.58], [-10.26, 1.38, 20.73], [-10.55, 6.92, 20.73], [-7.43, 9.69, 20.87], [-8.92, 5.54, 22.21], [-5.94, 2.77, 22.21], [-8.92, 0.0, 22.21], [-5.94, 8.3, 22.21], [-10.4, 9.69, 23.55], [-7.28, 6.92, 23.7], [-7.58, 1.38, 23.7], [-10.4, 4.15, 23.85], [-5.94, 0.0, 25.18], [-8.92, 8.3, 25.18], [-5.94, 5.54, 25.18], [-8.92, 2.77, 25.18], [-7.41, 4.09, 26.62], [-10.32, 1.48, 26.72], [-10.48, 6.84, 26.74], [-7.49, 9.77, 26.6], [-9.45, 4.86, 28.25], [-5.8, 2.98, 28.66], [-8.89, 0.01, 28.01], [-6.28, 8.36, 28.11], [-10.17, 9.59, 29.47], [-7.78, 5.25, 30.22], [-7.71, 1.2, 29.77], [-11.85, 5.05, 29.93], [-8.25, 7.76, 29.77], [-9.74, 2.68, 30.19], [-1.86, 5.44, 42.93], [-3.83, 8.21, 43.26], [-1.85, 8.21, 40.51], [-3.83, 5.44, 40.45], [-1.84, 5.43, 37.84], [-3.82, 8.2, 37.84], [-1.8, 8.18, 35.2], [-3.85, 5.47, 35.19], [-1.87, 5.48, 32.08], [-3.81, 8.19, 32.67], [-1.86, 10.98, 42.93], [-3.83, 2.68, 43.26], [-1.85, 2.67, 40.51], [-3.83, 10.97, 40.45], [-1.84, 10.97, 37.84], [-3.82, 2.67, 37.84], [-1.81, 2.63, 35.32], [-3.89, 10.95, 35.16], [-1.91, 10.95, 32.58], [-3.75, 2.83, 32.87], [-5.82, 5.44, 42.93], [-7.8, 8.21, 43.26], [-5.81, 8.21, 40.51], [-7.79, 5.44, 40.45], [-5.81, 5.43, 37.84], [-7.79, 8.2, 37.84], [-5.85, 8.21, 35.18], [-7.84, 5.5, 35.13], [-5.87, 5.41, 32.36], [-7.74, 8.38, 32.55], [-5.82, 10.98, 42.93], [-7.8, 2.68, 43.26], [-5.81, 2.67, 40.51], [-7.79, 10.97, 40.45], [-5.81, 10.97, 37.84], [-7.79, 2.67, 37.84], [-5.78, 2.66, 35.31], [-7.81, 10.97, 35.15], [-5.88, 11.06, 32.12], [-7.66, 2.68, 32.83], [-9.78, 5.44, 42.93], [-11.76, 8.21, 43.26], [-9.77, 8.21, 40.51], [-11.76, 5.44, 40.45], [-9.77, 5.43, 37.84], [-11.75, 8.2, 37.84], [-9.78, 8.23, 35.17], [-11.78, 5.43, 35.12], [-9.85, 5.07, 32.23], [-11.73, 8.23, 32.57], [-9.78, 10.98, 42.93], [-11.76, 2.68, 43.26], [-9.77, 2.67, 40.51], [-11.76, 10.97, 40.45], [-9.77, 10.97, 37.84], [-11.75, 2.67, 37.84], [-9.8, 2.63, 35.23], [-11.76, 10.95, 35.2], [-9.68, 0.24, 31.98], [-11.87, 2.58, 32.7]], "relaxed_positions_A": [[-11.58, 10.85, 8.93], [-0.75, 6.56, 7.14], [-0.78, 4.82, 8.74], [-3.95, 1.57, 8.67], [-4.97, 6.61, 8.91], [-1.72, 9.34, 8.92], [-2.9, 5.48, 10.23], [-11.7, 2.73, 10.21], [-2.96, 0.03, 10.25], [-0.11, 8.23, 10.43], [-4.49, 9.69, 11.63], [-1.42, 6.86, 11.89], [-1.58, 1.4, 11.76], [-4.44, 4.16, 11.94], [0.0, 0.0, 13.3], [-2.97, 8.3, 13.3], [0.0, 5.54, 13.3], [-2.97, 2.77, 13.3], [-1.49, 4.15, 14.64], [-4.31, 1.38, 14.78], [-4.61, 6.92, 14.78], [-1.49, 9.69, 14.93], [-2.97, 5.54, 16.27], [0.0, 2.77, 16.27], [-2.97, 0.0, 16.27], [0.0, 8.3, 16.27], [-4.46, 9.69, 17.61], [-1.34, 6.92, 17.75], [-1.63, 1.38, 17.75], [-4.46, 4.15, 17.9], [0.0, 0.0, 19.24], [-2.97, 8.3, 19.24], [0.0, 5.54, 19.24], [-2.97, 2.77, 19.24], [-1.49, 4.15, 20.58], [-4.31, 1.38, 20.73], [-4.61, 6.92, 20.73], [-1.49, 9.69, 20.87], [-2.97, 5.54, 22.21], [0.0, 2.77, 22.21], [-2.97, 0.0, 22.21], [0.0, 8.3, 22.21], [-4.46, 9.69, 23.55], [-1.34, 6.92, 23.7], [-1.63, 1.38, 23.7], [-4.46, 4.15, 23.85], [0.0, 0.0, 25.18], [-2.97, 8.3, 25.18], [0.0, 5.54, 25.18], [-2.97, 2.77, 25.18], [-1.4, 4.03, 26.5], [-4.35, 1.53, 26.79], [-4.71, 7.03, 26.68], [-1.44, 9.64, 26.76], [-2.98, 5.46, 27.87], [-0.09, 2.71, 28.42], [-2.96, 11.0, 28.05], [-11.82, 8.32, 28.12], [-4.74, 9.85, 29.38], [-1.38, 6.94, 29.44], [-1.54, 0.95, 29.8], [-4.09, 4.85, 30.16], [-3.97, 7.45, 29.85], [-3.84, 1.39, 30.48], [-5.64, 10.85, 8.93], [-6.69, 6.56, 7.14], [-6.73, 4.82, 8.74], [-9.89, 1.57, 8.67], [-10.92, 6.61, 8.91], [-7.67, 9.34, 8.92], [-8.84, 5.48, 10.23], [-5.76, 2.73, 10.21], [-8.91, 0.03, 10.25], [-6.05, 8.23, 10.43], [-10.44, 9.69, 11.63], [-7.37, 6.86, 11.89], [-7.53, 1.4, 11.76], [-10.38, 4.16, 11.94], [-5.94, 0.0, 13.3], [-8.92, 8.3, 13.3], [-5.94, 5.54, 13.3], [-8.92, 2.77, 13.3], [-7.43, 4.15, 14.64], [-10.26, 1.38, 14.78], [-10.55, 6.92, 14.78], [-7.43, 9.69, 14.93], [-8.92, 5.54, 16.27], [-5.94, 2.77, 16.27], [-8.92, 0.0, 16.27], [-5.94, 8.3, 16.27], [-10.4, 9.69, 17.61], [-7.28, 6.92, 17.75], [-7.58, 1.38, 17.75], [-10.4, 4.15, 17.9], [-5.94, 0.0, 19.24], [-8.92, 8.3, 19.24], [-5.94, 5.54, 19.24], [-8.92, 2.77, 19.24], [-7.43, 4.15, 20.58], [-10.26, 1.38, 20.73], [-10.55, 6.92, 20.73], [-7.43, 9.69, 20.87], [-8.92, 5.54, 22.21], [-5.94, 2.77, 22.21], [-8.92, 0.0, 22.21], [-5.94, 8.3, 22.21], [-10.4, 9.69, 23.55], [-7.28, 6.92, 23.7], [-7.58, 1.38, 23.7], [-10.4, 4.15, 23.85], [-5.94, 0.0, 25.18], [-8.92, 8.3, 25.18], [-5.94, 5.54, 25.18], [-8.92, 2.77, 25.18], [-7.42, 4.11, 26.62], [-10.32, 1.47, 26.7], [-10.46, 6.81, 26.74], [-7.48, 9.77, 26.59], [-9.44, 4.86, 28.33], [-5.83, 3.05, 28.7], [-8.88, -0.0, 28.0], [-6.25, 8.37, 28.11], [-10.16, 9.56, 29.45], [-7.73, 5.33, 30.24], [-7.71, 1.23, 29.76], [-11.85, 5.0, 29.92], [-8.19, 7.8, 29.79], [-9.82, 2.57, 30.19], [-1.86, 5.44, 43.01], [-3.84, 8.21, 43.35], [-1.85, 8.2, 40.59], [-3.83, 5.43, 40.54], [-1.85, 5.43, 37.92], [-3.83, 8.2, 37.92], [-1.82, 8.17, 35.23], [-3.85, 5.45, 35.25], [-1.87, 5.4, 32.13], [-3.8, 8.22, 32.69], [-1.86, 10.98, 43.01], [-3.84, 2.67, 43.35], [-1.85, 2.67, 40.59], [-3.83, 10.97, 40.54], [-1.84, 10.97, 37.92], [-3.83, 2.66, 37.92], [-1.84, 2.61, 35.32], [-3.83, 10.95, 35.25], [-1.86, 10.98, 32.56], [-3.8, 2.77, 32.88], [-5.82, 5.44, 43.01], [-7.8, 8.21, 43.35], [-5.81, 8.2, 40.59], [-7.8, 5.43, 40.54], [-5.81, 5.43, 37.92], [-7.79, 8.2, 37.92], [-5.82, 8.23, 35.21], [-7.82, 5.5, 35.2], [-5.89, 5.37, 32.38], [-7.72, 8.45, 32.59], [-5.82, 10.98, 43.01], [-7.8, 2.67, 43.35], [-5.81, 2.67, 40.59], [-7.8, 10.97, 40.54], [-5.81, 10.97, 37.92], [-7.79, 2.66, 37.92], [-5.8, 2.66, 35.33], [-7.78, 10.97, 35.29], [-5.84, 11.08, 32.04], [-7.72, 2.64, 32.84], [-9.79, 5.44, 43.01], [-11.76, 8.21, 43.35], [-9.78, 8.2, 40.59], [-11.76, 5.43, 40.54], [-9.77, 5.43, 37.92], [-11.75, 8.2, 37.92], [-9.77, 8.25, 35.18], [-11.74, 5.44, 35.22], [-9.82, 5.06, 32.2], [-11.74, 8.23, 32.61], [-9.79, 10.98, 43.01], [-11.76, 2.67, 43.35], [-9.78, 2.67, 40.59], [-11.76, 10.97, 40.54], [-9.77, 10.97, 37.92], [-11.75, 2.66, 37.92], [-9.79, 2.65, 35.27], [-11.77, 10.94, 35.27], [-9.79, 0.2, 31.9], [-11.86, 2.6, 32.77]], "largest_force_eV_per_A": 0.038}, "notes_on_the_results": {"known_limit": "Against measurements of liquid metals on crystals with a gap, this method's works of separation did worse than predicting no change. They are those of ideal, clean faces, and can be many times the measured ones, above all on diamond, SiC and nitrides. Our DFT code often warns that a k-mesh, which is shifted off Γ, lacks the crystal's symmetry. For 107 bulk crystals with that warning, the HSE06 gaps were within 0.1 eV of VASP's. Its effect on the slabs is untested. ", "warnings": ["MgGeAs₂'s bare levels, and so the dipole, are those of its partly filled plane, and may be far from a real surface's. So may the line-up, where the crystals hardly bond.", "The joined cell has rearranged, moving an atom of Mg in MgGeAs₂ by 1.8 Å, and another search could end elsewhere.", "The crystals have begun to react or mix, and the values include that. These atoms have lost at least half of their shortest bonds to their own crystal, and are bonded to the other: 1 Ge of MgGeAs₂ (from As to Th).", "Alone, the slab of MgGeAs₂ has rearranged, moving an atom of Ge by 1.5 Å. Its bare levels are that slab's, and the work is measured against it."]}, "run_times": ["structure search with the learned potential PET-MAD and D3 (188 atoms): 618 s on 16 vCPUs (AMD EPYC).", "r²SCAN+rVV10 potentials and edges of a bulk crystal in our DFT code (8 atoms): 6 s on 16 vCPUs (AMD EPYC).", "HSE06 band edges of a bulk crystal in our DFT code (8 atoms): 21 s on 16 vCPUs (AMD EPYC).", "r²SCAN+rVV10 relaxation of a slab in our DFT code, 5 runs (60 to 188 atoms): 44 to 1,706 s each on 16 vCPUs (AMD EPYC, Intel Xeon).", "r²SCAN+rVV10 single point of a slab in our DFT code, 2 runs (188 atoms): 386 to 743 s each on 60 vCPUs (AMD EPYC, Intel Xeon).", "r²SCAN+rVV10 single point of a slab in our DFT code, 3 runs (60 to 128 atoms): 85 to 549 s each on 16 vCPUs (AMD EPYC)."]}